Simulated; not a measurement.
{"series": "Nb clusters on bare θ-TaN(0001), ending in Ta", "what_changes": "the number of atoms", "about": "These values are gathered from the members' own records, and the series may have further members that aren't given here. A pair of members is compared in the methods that have both. The methods disagree on it if two put it in opposite orders, each by more than any stated margin, and it's otherwise too close to tell if one is within that margin. Signs are counted likewise. A percentage is null where the mean size is within the margin. Agreement between methods doesn't show that they're right.", "quantities": [{"quantity": "binding of the last atom, against a lone adatom, in eV", "methods_and_checks": ["Slab DFT in our DFT code, on the lowest flat and heaped clusters that a search with learned potentials and DFT found. Each semilocal method relaxed those, and any hybrid's or VASP's values are single points. A positive binding is a gain. One that breaks or much stretches a bond of the slab counts as reacted, and is used only where no other was found, or where most clusters react. A cluster is heaped if an atom sits on top of others, or stands over 1.2 Å above one and clearly further from the slab, so an upright one counts. Any other is called flat, and can be tilted, puckered or even three-dimensional. Either may be a saddle. This method missed our own marks against measurements. In r²SCAN+rVV10, dimers' binding on metals had a median error of 47% (0.09 eV; always guessing the measured median gives 34%), too strong in 6 of 14, with the right sign in 10 of 11 changes over 0.1 eV. Lone atoms' binding, nearly all on metals, had a median error of 26% (0.53 eV; always guessing the measured median gives 15%), too strong in 21 of 26, with the right sign in 48 of 62 changes over 0.1 eV. Whether the flat cluster of six is the lower gave the observed wetting in 50 of 59 pairs, and wrongly said 'wets' in 9 and 'does not wet' in 0, while guessing that metals alone are wetted gets 50. No nitride, silica or passivated face was among these. The search can miss a form's lowest cluster, and the slab, its mesh or a sheet's cell can be too small. A search of twice the effort from another seed, on 25 random pairs whose surface mostly stays intact, ended over 0.1 eV lower for 8 of 129 structures and as much higher for 1 (by at most 1.2 eV, or 11% of that one's binding against free atoms). It found 6 forms that the first hadn't, and missed 3. With a denser mesh (and a metal one layer thicker) or a wider sheet, the binding per atom of 12 clusters of four against free atoms moved by at most 0.09 eV (2%). Heaped less flat moved by at most 0.11 eV (10% of its mean size), but for one case whose new search missed the lowest heap, by 2.0 eV."], "members": [{"member": "2 atoms", "note": "Its own record lists doubts.", "PBEsol": 1.15, "RPBE": 0.86}, {"member": "3 atoms", "note": "Its own record lists doubts.", "PBEsol": 0.66, "RPBE": 0.44}, {"member": "4 atoms", "note": "Its own record lists doubts.", "PBEsol": 0.98, "r²SCAN+rVV10": 0.65, "RPBE": 0.73}, {"member": "5 atoms", "note": "Its own record lists doubts.", "PBEsol": 0.77}, {"member": "6 atoms", "note": "Its own record lists doubts.", "PBEsol": 0.94, "RPBE": 0.61}]}, {"quantity": "energy per atom over the bulk metal, in eV", "methods_and_checks": ["Slab DFT in our DFT code, on the lowest flat and heaped clusters that a search with learned potentials and DFT found. Each semilocal method relaxed those, and any hybrid's or VASP's values are single points. A positive binding is a gain. One that breaks or much stretches a bond of the slab counts as reacted, and is used only where no other was found, or where most clusters react. A cluster is heaped if an atom sits on top of others, or stands over 1.2 Å above one and clearly further from the slab, so an upright one counts. Any other is called flat, and can be tilted, puckered or even three-dimensional. Either may be a saddle. This method missed our own marks against measurements. In r²SCAN+rVV10, dimers' binding on metals had a median error of 47% (0.09 eV; always guessing the measured median gives 34%), too strong in 6 of 14, with the right sign in 10 of 11 changes over 0.1 eV. Lone atoms' binding, nearly all on metals, had a median error of 26% (0.53 eV; always guessing the measured median gives 15%), too strong in 21 of 26, with the right sign in 48 of 62 changes over 0.1 eV. Whether the flat cluster of six is the lower gave the observed wetting in 50 of 59 pairs, and wrongly said 'wets' in 9 and 'does not wet' in 0, while guessing that metals alone are wetted gets 50. No nitride, silica or passivated face was among these. The search can miss a form's lowest cluster, and the slab, its mesh or a sheet's cell can be too small. A search of twice the effort from another seed, on 25 random pairs whose surface mostly stays intact, ended over 0.1 eV lower for 8 of 129 structures and as much higher for 1 (by at most 1.2 eV, or 11% of that one's binding against free atoms). It found 6 forms that the first hadn't, and missed 3. With a denser mesh (and a metal one layer thicker) or a wider sheet, the binding per atom of 12 clusters of four against free atoms moved by at most 0.09 eV (2%). Heaped less flat moved by at most 0.11 eV (10% of its mean size), but for one case whose new search missed the lowest heap, by 2.0 eV."], "members": [{"member": "2 atoms", "note": "Its own record lists doubts.", "PBEsol": 0.53, "r²SCAN+rVV10": 0.37}, {"member": "3 atoms", "note": "Its own record lists doubts.", "PBEsol": 0.5, "r²SCAN+rVV10": 0.39}, {"member": "4 atoms", "note": "Its own record lists doubts.", "PBEsol": 0.4, "r²SCAN+rVV10": 0.28, "RPBE": 0.28}, {"member": "5 atoms", "note": "Its own record lists doubts.", "PBEsol": 0.39, "r²SCAN+rVV10": 0.28, "RPBE": 0.28}, {"member": "6 atoms", "note": "Its own record lists doubts.", "r²SCAN+rVV10": 0.26, "RPBE": 0.27}]}, {"quantity": "heaped less flat, for the whole cluster (positive if flat is lower), in eV", "methods_and_checks": ["Slab DFT in our DFT code, on the lowest flat and heaped clusters that a search with learned potentials and DFT found. Each semilocal method relaxed those, and any hybrid's or VASP's values are single points. A positive binding is a gain. One that breaks or much stretches a bond of the slab counts as reacted, and is used only where no other was found, or where most clusters react. A cluster is heaped if an atom sits on top of others, or stands over 1.2 Å above one and clearly further from the slab, so an upright one counts. Any other is called flat, and can be tilted, puckered or even three-dimensional. Either may be a saddle. This method missed our own marks against measurements. In r²SCAN+rVV10, dimers' binding on metals had a median error of 47% (0.09 eV; always guessing the measured median gives 34%), too strong in 6 of 14, with the right sign in 10 of 11 changes over 0.1 eV. Lone atoms' binding, nearly all on metals, had a median error of 26% (0.53 eV; always guessing the measured median gives 15%), too strong in 21 of 26, with the right sign in 48 of 62 changes over 0.1 eV. Whether the flat cluster of six is the lower gave the observed wetting in 50 of 59 pairs, and wrongly said 'wets' in 9 and 'does not wet' in 0, while guessing that metals alone are wetted gets 50. No nitride, silica or passivated face was among these. The search can miss a form's lowest cluster, and the slab, its mesh or a sheet's cell can be too small. A search of twice the effort from another seed, on 25 random pairs whose surface mostly stays intact, ended over 0.1 eV lower for 8 of 129 structures and as much higher for 1 (by at most 1.2 eV, or 11% of that one's binding against free atoms). It found 6 forms that the first hadn't, and missed 3. With a denser mesh (and a metal one layer thicker) or a wider sheet, the binding per atom of 12 clusters of four against free atoms moved by at most 0.09 eV (2%). Heaped less flat moved by at most 0.11 eV (10% of its mean size), but for one case whose new search missed the lowest heap, by 2.0 eV."], "members": [{"member": "4 atoms", "note": "Its own record lists doubts.", "PBEsol": 1.19, "r²SCAN+rVV10": 1.31, "RPBE": 1.09}, {"member": "5 atoms", "note": "Its own record lists doubts.", "PBEsol": 1.33, "r²SCAN+rVV10": 1.49, "RPBE": 1.12}, {"member": "6 atoms", "note": "Its own record lists doubts.", "r²SCAN+rVV10": 0.37, "RPBE": 0.2}]}]}